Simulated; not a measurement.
{"material": "Cm InGa₃N₄(010) [wurtzite (11-20)] on P2₁/m HfSe₃(10-1)", "family": "junctions of semiconductors and insulators", "design": {"substrate": "HfSe3", "film": "InGa3N4", "fit": 1}, "method": "One abrupt interface between two stoichiometric slabs in vacuum, at 0 K, with the film strained to the substrate. Indices are on the axes of each space group's standard setting. Each crystal was relaxed beforehand in r²SCAN+rVV10 in VASP. The learned potential PET-MAD ranked its faces and endings, and with D3 chose the arrangement, and but for magnetic metals and some other magnets set the film's thinning and inner displacements and each slab's far face, which DFT holds as they are. r²SCAN+rVV10 in our DFT code (PAW, 480 eV, dipole correction) relaxed up to 6 Å on each side of the interface, and the same atoms of each slab alone, for up to three pairs of endings. The values are those of the pair with the highest work of separation less the cost of its two cuts, which is the potential's less what the bare slabs gain in DFT. Band edges are those of the unstrained bulk crystals in HSE06, plus any spin–orbit shift from r²SCAN in VASP, lined up by the atoms' potentials in each slab's middle, and followed to the interface along any field there.", "check_against_measurements": {"summary": "The valence offsets were compared with published measurements on 103 pairs, whatever face was measured, and the conduction offsets on 40, many of them derived from measured gaps. They were 0.91 and 0.93 eV off (root mean square). Half of the valence offsets were within 0.38 eV, but 19 missed by over 1 eV, and the worst by 3.9 eV. Sorted afterwards, those with a face that is said to be made neutral by a partly filled plane, or with a warning of a field, did no better than predicting no change, and those with a gap of over 6 eV were about 1.2 eV off. The work and the dipole are unchecked. About a fifth of the library was added after this comparison: most of its magnets, ordered alloys and semimetals, every crystal of over 24 atoms, and those with Pr, Nd or a noble gas.", "properties": {"valence offset": {"bar": "missed, with a mean error in a change of 0.92 eV, against a bar of 0.35 and 1.76 for predicting no change", "least_change_taken_as_resolved": "0.95 eV"}, "conduction offset": {"bar": "missed, with a mean error in a change of 0.70 eV, against a bar of 0.35 and 1.42 for predicting no change", "least_change_taken_as_resolved": "0.95 eV"}}}, "known_limit": "Our DFT code often warns that a k-mesh, which is shifted off Γ, lacks the crystal's symmetry. For 107 bulk crystals with that warning, the HSE06 gaps were within 0.1 eV of VASP's. Its effect on the slabs is untested.", "warnings": ["InGa₃N₄ is a small ordered cell, which stands for a crystal whose mixed atoms are usually disordered. Its gap and band edges may differ from a random one's by a few tenths of an eV.", "Nothing tests how far the two crystals would react in time, or whether this interface could be grown. Other faces, endings or oxygen contents can give very different values."], "caution": "Some of these results are doubtful; see the notes after them.", "substrate": {"formula": "HfSe3", "space_group": "P2_1/m", "lattice_lengths_A": [5.377, 3.723, 9.495], "face": "(10-1)", "cells_in_the_ending": 1, "outer_planes_before_relaxing": "Se, Se₂ at 0.3 Å, Hf at 0.8 Å, Hf at 2.1 Å", "on_the_relaxed_bare_face": "each element's outermost atom lies at a depth of 0.0 Å for Se and 1.0 Å for Hf", "hse06_gap_eV": 0.83, "r2scan_rvv10_gap_without_spin_orbit_coupling_eV": 0.45, "spin_orbit_coupling_included": true, "bare_ionisation_energy_eV": 5.37, "bare_electron_affinity_eV": 4.54}, "film": {"formula": "InGa3N4", "space_group": "Cm", "lattice_lengths_A": [12.058, 3.263, 5.677], "face": "(010)", "cells_in_the_ending": 1, "outer_planes_before_relaxing": "InGa₃N₄, InGa₃N₄ at 1.6 Å", "on_the_relaxed_bare_face": "each element's outermost atom lies at a depth of 0.0 Å for N, 0.1 Å for In and 0.4 Å for Ga", "note": "The lattice lengths are the unstrained crystal's, and the bare levels the strained film's.", "hse06_gap_eV": 2.19, "r2scan_rvv10_gap_without_spin_orbit_coupling_eV": 1.36, "spin_orbit_coupling_included": true, "bare_ionisation_energy_eV": 6.08, "bare_electron_affinity_eV": 3.9}, "fit": "2 cells of InGa₃N₄(010) on 3 of HfSe₃(10-1), with [101] along [101], in 114.9 Å² and 344 atoms; the film is strained by −1.6% and −3.6% in the plane and +2.0% along its normal", "values": {"valence_offset_eV": -1.23, "conduction_offset_eV": 0.13, "work_of_separation_J_per_m2": 0.68, "shortest_distance_across_A": 1.94, "interface_dipole_eV": -0.51, "alignment": "between types I and II, as the two conduction edges are nearly level"}, "standard_errors": {}, "definitions": {"valence_offset_eV": "The film's valence edge less the substrate's.", "conduction_offset_eV": "The film's conduction edge less the substrate's.", "work_of_separation_J_per_m2": "The energy to part the interface into two relaxed slabs, with the film still strained.", "shortest_distance_across_A": "The shortest distance between an atom of the substrate and one of the film.", "interface_dipole_eV": "How far joining raises the film's levels against the substrate's, from where a common vacuum level puts them."}, "search": ["the learned potential PET-MAD, with D3's dispersion, relaxed 32 placings, and has a work of separation of 0.62 J/m² for this one", "HfSe₃ ends, before relaxing and in one cell of its face, in Se, Se₂ at 0.3 Å, Hf at 0.8 Å, Hf at 2.1 Å", "InGa₃N₄ ends, before relaxing and in one cell of its face, in InGa₃N₄, InGa₃N₄ at 1.6 Å", "InGa₃N₄'s indices are on its ordered cell's axes, and its (010) is the (11-20) face of its parent wurtzite"], "other_endings": [], "bonding": "shortest distance across 1.94 Å (N–Se, the film's atom first); contacts within 1.17 times their covalent radii and 0.7 Å of both atoms' shortest: N–Se 1.7 per nm² at 1.94–2.05 Å, N–Hf 0.9 per nm² at 2.35 Å, Ga–Se 2.6 per nm² at 2.36–2.50 Å, In–Se 2.6 per nm² at 2.83–3.05 Å", "structure": {"cell_A": [[0.0, 10.288, 0.0], [-11.169, 0.0, 0.0], [0.0, 0.0, 60.48]], "symbols": "Se Se Se Hf Hf Se Se Se Se Se Se Hf Hf Se Se Se Se Se Se Hf Hf Se Se Se Se Se Se Hf Hf Se Se Se Se Se Se Hf Hf Se Se Se Se Se Se Hf Hf Se Se Se Se Se Se Hf Hf Se Se Se Se Se Se Hf Hf Se Se Se Se Se Se Hf Hf Se Se Se Se Se Se Hf Hf Se Se Se Se Se Se Hf Hf Se Se Se Se Se Se Hf Hf Se Se Se Se Se Se Hf Hf Se Se Se Se Se Se Hf Hf Se Se Se Se Se Se Hf Hf Se Se Se In Ga Ga Ga N N N N In Ga Ga Ga N N N N In Ga Ga Ga N N N N In Ga Ga Ga N N N N In Ga Ga Ga N N N N In Ga Ga Ga N N N N In Ga Ga Ga N N N N In Ga Ga Ga N N N N In Ga Ga Ga N N N N In Ga Ga Ga N N N N In Ga Ga Ga N N N N In Ga Ga Ga N N N N In Ga Ga Ga N N N N In Ga Ga Ga N N N N In Ga Ga Ga N N N N In Ga Ga Ga N N N N In Ga Ga Ga N N N N In Ga Ga Ga N N N N In Ga Ga Ga N N N N In Ga Ga Ga N N N N In Ga Ga Ga N N N N In Ga Ga Ga N N N N In Ga Ga Ga N N N N In Ga Ga Ga N N N N In Ga Ga Ga N N N N In Ga Ga Ga N N N N In Ga Ga Ga N N N N In Ga Ga Ga N N N N", "substrate_atoms": 120, "positions_from_the_learned_potential_A": [[-6.51, 6.62, 6.93], [-4.65, 9.56, 7.25], [-6.52, 3.11, 7.13], [-4.66, 5.0, 7.9], [-6.52, 8.6, 8.99], [-4.66, 0.26, 9.38], [-6.51, 3.7, 9.42], [-4.65, 6.84, 9.89], [-6.52, 8.84, 11.9], [-4.65, 1.55, 12.24], [-6.52, 5.1, 12.25], [-4.65, 7.04, 12.7], [-6.52, 0.53, 13.97], [-4.65, 2.48, 14.42], [-6.52, 6.02, 14.42], [-4.65, 9.02, 14.76], [-6.52, 0.72, 16.82], [-4.65, 3.72, 17.16], [-6.52, 7.27, 17.17], [-4.65, 9.21, 17.62], [-6.52, 2.7, 18.89], [-4.65, 4.64, 19.34], [-6.52, 8.19, 19.35], [-4.65, 0.9, 19.68], [-6.52, 2.89, 21.74], [-4.65, 5.89, 22.08], [-6.52, 9.43, 22.09], [-4.65, 1.09, 22.54], [-6.52, 4.87, 23.81], [-4.65, 6.81, 24.26], [-6.52, 0.07, 24.27], [-4.65, 3.07, 24.6], [-6.51, 5.05, 26.54], [-4.47, 8.26, 27.09], [-6.51, 1.31, 27.24], [-4.61, 3.29, 27.41], [-6.61, 7.2, 28.36], [-4.82, 8.95, 29.4], [-6.36, 2.4, 29.33], [-4.78, 5.4, 29.22], [-2.79, 6.62, 6.93], [-0.93, 9.56, 7.25], [-2.8, 3.11, 7.13], [-0.93, 5.0, 7.9], [-2.79, 8.6, 8.99], [-0.93, 0.26, 9.38], [-2.79, 3.7, 9.42], [-0.93, 6.84, 9.89], [-2.79, 8.84, 11.9], [-0.93, 1.55, 12.24], [-2.79, 5.1, 12.25], [-0.93, 7.04, 12.7], [-2.79, 0.53, 13.97], [-0.93, 2.48, 14.42], [-2.79, 6.02, 14.42], [-0.93, 9.02, 14.76], [-2.79, 0.72, 16.82], [-0.93, 3.72, 17.16], [-2.79, 7.27, 17.17], [-0.93, 9.21, 17.62], [-2.79, 2.7, 18.89], [-0.93, 4.64, 19.34], [-2.79, 8.19, 19.35], [-0.93, 0.9, 19.68], [-2.79, 2.89, 21.74], [-0.93, 5.89, 22.08], [-2.79, 9.43, 22.09], [-0.93, 1.09, 22.54], [-2.79, 4.87, 23.81], [-0.93, 6.81, 24.26], [-2.79, 0.07, 24.27], [-0.93, 3.07, 24.6], [-2.78, 5.13, 26.69], [-0.96, 8.18, 27.46], [-2.78, 1.38, 26.92], [-0.97, 3.33, 27.4], [-2.8, 7.12, 29.12], [-0.57, 8.85, 30.06], [-2.74, 2.18, 29.11], [-0.9, 5.35, 29.63], [-10.24, 6.62, 6.93], [-8.37, 9.56, 7.25], [-10.24, 3.11, 7.13], [-8.38, 5.0, 7.9], [-10.24, 8.6, 8.99], [-8.38, 0.26, 9.38], [-10.24, 3.7, 9.42], [-8.38, 6.84, 9.89], [-10.24, 8.84, 11.9], [-8.38, 1.55, 12.24], [-10.24, 5.1, 12.25], [-8.38, 7.04, 12.7], [-10.24, 0.53, 13.97], [-8.38, 2.48, 14.42], [-10.24, 6.02, 14.42], [-8.38, 9.02, 14.76], [-10.24, 0.72, 16.82], [-8.38, 3.72, 17.16], [-10.24, 7.27, 17.17], [-8.38, 9.21, 17.62], [-10.24, 2.7, 18.89], [-8.38, 4.64, 19.34], [-10.24, 8.19, 19.35], [-8.38, 0.9, 19.68], [-10.24, 2.89, 21.74], [-8.38, 5.89, 22.08], [-10.24, 9.43, 22.09], [-8.38, 1.09, 22.54], [-10.24, 4.87, 23.81], [-8.38, 6.81, 24.26], [-10.24, 0.07, 24.27], [-8.38, 3.07, 24.6], [-10.25, 5.08, 26.66], [-8.49, 7.97, 26.75], [-10.23, 1.31, 27.2], [-8.38, 3.33, 27.44], [-10.04, 7.12, 28.84], [-8.25, 9.05, 29.55], [-10.37, 2.49, 29.23], [-8.2, 5.2, 29.4], [-2.35, 5.91, 53.4], [-0.75, 3.28, 53.07], [-2.16, 0.73, 53.1], [-0.68, 8.38, 53.0], [-2.49, 3.88, 53.31], [-0.54, 1.51, 53.55], [-2.36, 9.18, 53.19], [-0.39, 6.61, 53.38], [-10.74, 0.85, 51.8], [-3.33, 8.56, 51.65], [-5.2, 5.96, 51.73], [-3.33, 3.38, 51.67], [-10.77, 9.05, 51.59], [-3.43, 6.66, 51.76], [-5.21, 3.99, 51.65], [-3.16, 1.45, 51.65], [-2.42, 5.98, 50.04], [-0.54, 3.42, 49.97], [-2.35, 0.81, 49.99], [-0.52, 8.48, 49.96], [-2.43, 3.88, 49.99], [-0.58, 1.51, 50.06], [-2.38, 9.13, 49.98], [-0.4, 6.55, 50.02], [-10.78, 0.82, 48.35], [-3.31, 8.57, 48.35], [-5.17, 5.96, 48.35], [-3.31, 3.34, 48.35], [-10.8, 9.01, 48.35], [-3.41, 6.67, 48.35], [-5.18, 4.0, 48.35], [-3.19, 1.41, 48.35], [-2.41, 5.96, 46.68], [-0.52, 3.43, 46.68], [-2.38, 0.82, 46.68], [-0.52, 8.48, 46.68], [-2.42, 3.87, 46.68], [-0.62, 1.53, 46.68], [-2.38, 9.14, 46.68], [-0.39, 6.56, 46.68], [-10.78, 0.82, 45.02], [-3.31, 8.57, 45.02], [-5.17, 5.96, 45.02], [-3.31, 3.34, 45.02], [-10.8, 9.01, 45.02], [-3.41, 6.67, 45.02], [-5.18, 4.0, 45.02], [-3.19, 1.41, 45.02], [-2.41, 5.96, 43.35], [-0.52, 3.43, 43.35], [-2.38, 0.82, 43.35], [-0.52, 8.48, 43.35], [-2.42, 3.87, 43.35], [-0.62, 1.53, 43.35], [-2.38, 9.14, 43.35], [-0.39, 6.56, 43.35], [-10.78, 0.82, 41.69], [-3.31, 8.57, 41.69], [-5.17, 5.96, 41.69], [-3.31, 3.34, 41.69], [-10.8, 9.01, 41.69], [-3.41, 6.67, 41.69], [-5.18, 4.0, 41.69], [-3.19, 1.41, 41.69], [-2.41, 5.96, 40.02], [-0.52, 3.43, 40.02], [-2.38, 0.82, 40.02], [-0.52, 8.48, 40.02], [-2.42, 3.87, 40.02], [-0.62, 1.53, 40.02], [-2.38, 9.14, 40.02], [-0.39, 6.56, 40.02], [-10.78, 0.82, 38.36], [-3.31, 8.57, 38.36], [-5.17, 5.96, 38.36], [-3.31, 3.34, 38.36], [-10.8, 9.01, 38.36], [-3.41, 6.67, 38.36], [-5.18, 4.0, 38.36], [-3.19, 1.41, 38.36], [-2.41, 5.96, 36.69], [-0.52, 3.43, 36.69], [-2.38, 0.82, 36.69], [-0.52, 8.48, 36.69], [-2.42, 3.87, 36.69], [-0.62, 1.53, 36.69], [-2.38, 9.14, 36.69], [-0.39, 6.56, 36.69], [-10.79, 0.83, 34.99], [-3.36, 8.55, 35.1], [-5.2, 5.97, 34.99], [-3.32, 3.36, 35.09], [-10.79, 9.01, 35.07], [-3.41, 6.65, 34.96], [-5.17, 4.01, 35.09], [-3.21, 1.43, 35.06], [-2.43, 6.01, 33.19], [-0.51, 3.4, 33.46], [-2.42, 0.81, 33.39], [-0.54, 8.49, 33.45], [-2.36, 3.93, 33.48], [-0.66, 1.51, 33.3], [-2.39, 9.15, 33.48], [-0.43, 6.57, 33.38], [-10.8, 1.0, 31.52], [-3.5, 8.59, 32.04], [-4.99, 5.87, 31.71], [-3.44, 3.2, 32.12], [-10.88, 9.21, 31.9], [-3.3, 6.84, 31.4], [-5.08, 4.02, 31.95], [-3.27, 1.41, 31.79], [-7.94, 5.91, 53.4], [-6.33, 3.28, 53.07], [-7.74, 0.73, 53.1], [-6.27, 8.38, 53.0], [-8.07, 3.88, 53.31], [-6.12, 1.51, 53.55], [-7.94, 9.18, 53.19], [-5.98, 6.61, 53.38], [-5.15, 0.85, 51.8], [-8.91, 8.56, 51.65], [-10.78, 5.96, 51.73], [-8.92, 3.38, 51.67], [-5.19, 9.05, 51.59], [-9.01, 6.66, 51.76], [-10.79, 3.99, 51.65], [-8.75, 1.45, 51.65], [-8.01, 5.98, 50.04], [-6.13, 3.42, 49.97], [-7.94, 0.81, 49.99], [-6.1, 8.48, 49.96], [-8.02, 3.88, 49.99], [-6.17, 1.51, 50.06], [-7.97, 9.13, 49.98], [-5.98, 6.55, 50.02], [-5.2, 0.82, 48.35], [-8.9, 8.57, 48.35], [-10.75, 5.96, 48.35], [-8.89, 3.34, 48.35], [-5.21, 9.01, 48.35], [-8.99, 6.67, 48.35], [-10.76, 4.0, 48.35], [-8.77, 1.41, 48.35], [-7.99, 5.96, 46.68], [-6.11, 3.43, 46.68], [-7.96, 0.82, 46.68], [-6.1, 8.48, 46.68], [-8.0, 3.87, 46.68], [-6.2, 1.53, 46.68], [-7.97, 9.14, 46.68], [-5.98, 6.56, 46.68], [-5.2, 0.82, 45.02], [-8.9, 8.57, 45.02], [-10.75, 5.96, 45.02], [-8.89, 3.34, 45.02], [-5.21, 9.01, 45.02], [-8.99, 6.67, 45.02], [-10.76, 4.0, 45.02], [-8.77, 1.41, 45.02], [-7.99, 5.96, 43.35], [-6.11, 3.43, 43.35], [-7.96, 0.82, 43.35], [-6.1, 8.48, 43.35], [-8.0, 3.87, 43.35], [-6.2, 1.53, 43.35], [-7.97, 9.14, 43.35], [-5.98, 6.56, 43.35], [-5.2, 0.82, 41.69], [-8.9, 8.57, 41.69], [-10.75, 5.96, 41.69], [-8.89, 3.34, 41.69], [-5.21, 9.01, 41.69], [-8.99, 6.67, 41.69], [-10.76, 4.0, 41.69], [-8.77, 1.41, 41.69], [-7.99, 5.96, 40.02], [-6.11, 3.43, 40.02], [-7.96, 0.82, 40.02], [-6.1, 8.48, 40.02], [-8.0, 3.87, 40.02], [-6.2, 1.53, 40.02], [-7.97, 9.14, 40.02], [-5.98, 6.56, 40.02], [-5.2, 0.82, 38.36], [-8.9, 8.57, 38.36], [-10.75, 5.96, 38.36], [-8.89, 3.34, 38.36], [-5.21, 9.01, 38.36], [-8.99, 6.67, 38.36], [-10.76, 4.0, 38.36], [-8.77, 1.41, 38.36], [-7.99, 5.96, 36.69], [-6.11, 3.43, 36.69], [-7.96, 0.82, 36.69], [-6.1, 8.48, 36.69], [-8.0, 3.87, 36.69], [-6.2, 1.53, 36.69], [-7.97, 9.14, 36.69], [-5.98, 6.56, 36.69], [-5.22, 0.83, 34.97], [-8.91, 8.54, 35.06], [-10.73, 5.96, 35.03], [-8.89, 3.36, 35.07], [-5.24, 9.01, 35.04], [-8.95, 6.63, 34.94], [-10.75, 4.0, 35.09], [-8.77, 1.43, 35.05], [-8.04, 6.06, 33.07], [-6.11, 3.43, 33.45], [-7.98, 0.81, 33.37], [-6.15, 8.52, 33.35], [-7.93, 3.99, 33.48], [-6.22, 1.53, 33.29], [-8.01, 9.13, 33.4], [-5.98, 6.59, 33.24], [-5.32, 0.93, 31.46], [-9.05, 8.61, 31.81], [-10.78, 5.77, 31.81], [-8.93, 3.23, 32.07], [-5.23, 9.16, 31.81], [-9.25, 6.77, 31.45], [-10.65, 3.91, 31.96], [-8.76, 1.43, 31.77]], "relaxed_positions_A": [[-6.51, 6.62, 6.93], [-4.65, 9.56, 7.25], [-6.52, 3.11, 7.13], [-4.66, 5.0, 7.9], [-6.52, 8.6, 8.99], [-4.66, 0.26, 9.38], [-6.51, 3.7, 9.42], [-4.65, 6.84, 9.89], [-6.52, 8.84, 11.9], [-4.65, 1.55, 12.24], [-6.52, 5.1, 12.25], [-4.65, 7.04, 12.7], [-6.52, 0.53, 13.97], [-4.65, 2.48, 14.42], [-6.52, 6.02, 14.42], [-4.65, 9.02, 14.76], [-6.52, 0.72, 16.82], [-4.65, 3.72, 17.16], [-6.52, 7.27, 17.17], [-4.65, 9.21, 17.62], [-6.52, 2.7, 18.89], [-4.65, 4.64, 19.34], [-6.52, 8.19, 19.35], [-4.65, 0.9, 19.68], [-6.52, 2.89, 21.74], [-4.65, 5.89, 22.08], [-6.52, 9.43, 22.09], [-4.65, 1.09, 22.54], [-6.52, 4.87, 23.81], [-4.65, 6.81, 24.26], [-6.52, 0.07, 24.27], [-4.65, 3.07, 24.6], [-6.63, 5.06, 26.68], [-4.52, 8.27, 27.08], [-6.5, 1.3, 27.2], [-4.65, 3.32, 27.43], [-6.62, 7.34, 28.37], [-4.78, 8.97, 29.44], [-6.46, 2.41, 29.31], [-4.9, 5.44, 29.27], [-2.79, 6.62, 6.93], [-0.93, 9.56, 7.25], [-2.8, 3.11, 7.13], [-0.93, 5.0, 7.9], [-2.79, 8.6, 8.99], [-0.93, 0.26, 9.38], [-2.79, 3.7, 9.42], [-0.93, 6.84, 9.89], [-2.79, 8.84, 11.9], [-0.93, 1.55, 12.24], [-2.79, 5.1, 12.25], [-0.93, 7.04, 12.7], [-2.79, 0.53, 13.97], [-0.93, 2.48, 14.42], [-2.79, 6.02, 14.42], [-0.93, 9.02, 14.76], [-2.79, 0.72, 16.82], [-0.93, 3.72, 17.16], [-2.79, 7.27, 17.17], [-0.93, 9.21, 17.62], [-2.79, 2.7, 18.89], [-0.93, 4.64, 19.34], [-2.79, 8.19, 19.35], [-0.93, 0.9, 19.68], [-2.79, 2.89, 21.74], [-0.93, 5.89, 22.08], [-2.79, 9.43, 22.09], [-0.93, 1.09, 22.54], [-2.79, 4.87, 23.81], [-0.93, 6.81, 24.26], [-2.79, 0.07, 24.27], [-0.93, 3.07, 24.6], [-2.8, 5.17, 26.75], [-1.14, 8.31, 27.35], [-2.82, 1.42, 26.94], [-0.98, 3.34, 27.39], [-2.84, 7.07, 29.09], [-0.55, 8.9, 30.13], [-2.76, 2.27, 29.14], [-0.75, 5.48, 29.58], [-10.24, 6.62, 6.93], [-8.37, 9.56, 7.25], [-10.24, 3.11, 7.13], [-8.38, 5.0, 7.9], [-10.24, 8.6, 8.99], [-8.38, 0.26, 9.38], [-10.24, 3.7, 9.42], [-8.38, 6.84, 9.89], [-10.24, 8.84, 11.9], [-8.38, 1.55, 12.24], [-10.24, 5.1, 12.25], [-8.38, 7.04, 12.7], [-10.24, 0.53, 13.97], [-8.38, 2.48, 14.42], [-10.24, 6.02, 14.42], [-8.38, 9.02, 14.76], [-10.24, 0.72, 16.82], [-8.38, 3.72, 17.16], [-10.24, 7.27, 17.17], [-8.38, 9.21, 17.62], [-10.24, 2.7, 18.89], [-8.38, 4.64, 19.34], [-10.24, 8.19, 19.35], [-8.38, 0.9, 19.68], [-10.24, 2.89, 21.74], [-8.38, 5.89, 22.08], [-10.24, 9.43, 22.09], [-8.38, 1.09, 22.54], [-10.24, 4.87, 23.81], [-8.38, 6.81, 24.26], [-10.24, 0.07, 24.27], [-8.38, 3.07, 24.6], [-10.22, 5.09, 26.69], [-8.44, 8.05, 26.65], [-10.3, 1.3, 27.13], [-8.43, 3.21, 27.31], [-10.21, 7.37, 28.46], [-8.28, 9.11, 29.56], [-10.33, 2.48, 29.21], [-8.3, 5.71, 29.88], [-2.26, 5.81, 53.44], [-0.65, 3.18, 53.1], [-2.06, 0.62, 53.14], [-0.59, 8.28, 53.04], [-2.39, 3.77, 53.34], [-0.44, 1.41, 53.59], [-2.26, 9.08, 53.23], [-0.29, 6.51, 53.41], [-10.64, 0.75, 51.84], [-3.23, 8.46, 51.68], [-5.1, 5.86, 51.76], [-3.24, 3.27, 51.7], [-10.67, 8.95, 51.62], [-3.33, 6.56, 51.8], [-5.11, 3.89, 51.69], [-3.07, 1.35, 51.68], [-2.33, 5.88, 50.08], [-0.45, 3.31, 50.0], [-2.26, 0.71, 50.02], [-0.42, 8.38, 49.99], [-2.34, 3.78, 50.02], [-0.49, 1.41, 50.09], [-2.29, 9.03, 50.01], [-0.3, 6.45, 50.05], [-10.69, 0.72, 48.38], [-3.22, 8.47, 48.38], [-5.07, 5.86, 48.38], [-3.21, 3.24, 48.38], [-10.7, 8.91, 48.38], [-3.31, 6.57, 48.38], [-5.08, 3.9, 48.38], [-3.09, 1.31, 48.38], [-2.31, 5.86, 46.71], [-0.42, 3.33, 46.71], [-2.28, 0.72, 46.71], [-0.42, 8.38, 46.71], [-2.32, 3.76, 46.71], [-0.52, 1.43, 46.71], [-2.29, 9.04, 46.71], [-0.3, 6.46, 46.71], [-10.69, 0.72, 45.05], [-3.22, 8.47, 45.05], [-5.07, 5.86, 45.05], [-3.21, 3.24, 45.05], [-10.7, 8.91, 45.05], [-3.31, 6.57, 45.05], [-5.08, 3.9, 45.05], [-3.09, 1.31, 45.05], [-2.31, 5.86, 43.38], [-0.42, 3.33, 43.38], [-2.28, 0.72, 43.38], [-0.42, 8.38, 43.38], [-2.32, 3.76, 43.38], [-0.52, 1.43, 43.38], [-2.29, 9.04, 43.38], [-0.3, 6.46, 43.38], [-10.69, 0.72, 41.72], [-3.22, 8.47, 41.72], [-5.07, 5.86, 41.72], [-3.21, 3.24, 41.72], [-10.7, 8.91, 41.72], [-3.31, 6.57, 41.72], [-5.08, 3.9, 41.72], [-3.09, 1.31, 41.72], [-2.31, 5.86, 40.05], [-0.42, 3.33, 40.05], [-2.28, 0.72, 40.05], [-0.42, 8.38, 40.05], [-2.32, 3.76, 40.05], [-0.52, 1.43, 40.05], [-2.29, 9.04, 40.06], [-0.3, 6.46, 40.05], [-10.69, 0.72, 38.39], [-3.22, 8.47, 38.39], [-5.07, 5.86, 38.39], [-3.21, 3.24, 38.39], [-10.7, 8.91, 38.39], [-3.31, 6.57, 38.39], [-5.08, 3.9, 38.39], [-3.09, 1.31, 38.39], [-2.31, 5.86, 36.72], [-0.42, 3.33, 36.72], [-2.28, 0.72, 36.72], [-0.42, 8.38, 36.72], [-2.32, 3.76, 36.72], [-0.52, 1.43, 36.72], [-2.29, 9.04, 36.73], [-0.3, 6.46, 36.72], [-10.71, 0.74, 35.0], [-3.26, 8.45, 35.12], [-5.07, 5.87, 35.03], [-3.22, 3.26, 35.12], [-10.7, 8.92, 35.1], [-3.29, 6.55, 34.98], [-5.07, 3.91, 35.13], [-3.11, 1.33, 35.09], [-2.32, 5.94, 33.19], [-0.43, 3.29, 33.47], [-2.33, 0.71, 33.41], [-0.43, 8.39, 33.47], [-2.26, 3.86, 33.51], [-0.56, 1.39, 33.29], [-2.28, 9.04, 33.5], [-0.29, 6.47, 33.38], [-10.71, 0.88, 31.52], [-3.39, 8.53, 32.04], [-4.91, 5.78, 31.73], [-3.35, 3.1, 32.16], [-10.73, 9.04, 31.92], [-3.22, 6.77, 31.4], [-4.99, 3.93, 32.0], [-3.21, 1.32, 31.84], [-7.84, 5.81, 53.44], [-6.23, 3.18, 53.1], [-7.65, 0.62, 53.14], [-6.17, 8.28, 53.04], [-7.97, 3.77, 53.34], [-6.03, 1.41, 53.59], [-7.84, 9.08, 53.23], [-5.88, 6.51, 53.41], [-5.06, 0.75, 51.84], [-8.82, 8.46, 51.68], [-10.69, 5.86, 51.76], [-8.82, 3.27, 51.7], [-5.09, 8.95, 51.62], [-8.91, 6.56, 51.8], [-10.7, 3.89, 51.69], [-8.65, 1.35, 51.68], [-7.91, 5.88, 50.08], [-6.03, 3.31, 50.0], [-7.84, 0.71, 50.02], [-6.01, 8.38, 49.99], [-7.92, 3.78, 50.02], [-6.07, 1.41, 50.09], [-7.87, 9.03, 50.01], [-5.88, 6.45, 50.05], [-5.1, 0.72, 48.38], [-8.8, 8.47, 48.38], [-10.66, 5.86, 48.38], [-8.8, 3.24, 48.38], [-5.12, 8.91, 48.38], [-8.9, 6.57, 48.38], [-10.66, 3.9, 48.38], [-8.67, 1.31, 48.38], [-7.89, 5.86, 46.71], [-6.01, 3.33, 46.71], [-7.86, 0.72, 46.71], [-6.0, 8.38, 46.71], [-7.91, 3.76, 46.71], [-6.1, 1.43, 46.71], [-7.87, 9.04, 46.71], [-5.88, 6.46, 46.71], [-5.1, 0.72, 45.05], [-8.8, 8.47, 45.05], [-10.66, 5.86, 45.05], [-8.8, 3.24, 45.05], [-5.12, 8.91, 45.05], [-8.9, 6.57, 45.05], [-10.66, 3.9, 45.05], [-8.67, 1.31, 45.05], [-7.89, 5.86, 43.38], [-6.01, 3.33, 43.38], [-7.86, 0.72, 43.38], [-6.0, 8.38, 43.38], [-7.91, 3.76, 43.38], [-6.1, 1.43, 43.38], [-7.87, 9.04, 43.38], [-5.88, 6.46, 43.38], [-5.1, 0.72, 41.72], [-8.8, 8.47, 41.72], [-10.66, 5.86, 41.72], [-8.8, 3.24, 41.72], [-5.12, 8.91, 41.72], [-8.9, 6.57, 41.72], [-10.66, 3.9, 41.72], [-8.67, 1.31, 41.72], [-7.89, 5.86, 40.05], [-6.01, 3.33, 40.05], [-7.86, 0.72, 40.05], [-6.0, 8.38, 40.05], [-7.91, 3.76, 40.05], [-6.1, 1.43, 40.05], [-7.87, 9.04, 40.06], [-5.88, 6.46, 40.05], [-5.1, 0.72, 38.39], [-8.8, 8.47, 38.39], [-10.66, 5.86, 38.39], [-8.8, 3.24, 38.39], [-5.12, 8.91, 38.39], [-8.9, 6.57, 38.39], [-10.66, 3.9, 38.39], [-8.67, 1.31, 38.39], [-7.89, 5.86, 36.72], [-6.01, 3.33, 36.72], [-7.86, 0.72, 36.72], [-6.0, 8.38, 36.72], [-7.91, 3.76, 36.72], [-6.1, 1.43, 36.72], [-7.87, 9.04, 36.73], [-5.88, 6.46, 36.72], [-5.12, 0.74, 35.0], [-8.82, 8.45, 35.09], [-10.66, 5.84, 35.06], [-8.8, 3.24, 35.12], [-5.14, 8.92, 35.07], [-8.88, 6.55, 35.0], [-10.66, 3.88, 35.11], [-8.69, 1.31, 35.08], [-7.89, 5.94, 33.26], [-6.01, 3.33, 33.49], [-7.9, 0.69, 33.4], [-6.04, 8.43, 33.38], [-7.84, 3.87, 33.53], [-6.15, 1.43, 33.32], [-7.93, 8.99, 33.41], [-5.86, 6.51, 33.29], [-5.25, 0.9, 31.48], [-8.89, 8.5, 31.76], [-10.74, 5.66, 31.78], [-8.87, 3.12, 32.14], [-5.13, 9.12, 31.85], [-9.02, 6.52, 31.49], [-10.57, 3.81, 31.96], [-8.69, 1.33, 31.81]], "largest_force_eV_per_A": 0.028}, "notes_on_the_results": {"warnings": ["The crystals have begun to react or mix, and the values include that. These atoms have lost at least half of their shortest bonds to their own crystal, and are bonded to the other: 1 Se of HfSe₃ (from Se to Ga)."]}, "run_times": ["structure search with the learned potential PET-MAD and D3 (344 atoms): 808 s on 16 vCPUs (AMD EPYC).", "r²SCAN+rVV10 potentials and edges of a bulk crystal in our DFT code, 2 runs (8 atoms): 6 to 13 s each on 16 vCPUs (AMD EPYC).", "HSE06 band edges of a bulk crystal in our DFT code, 2 runs (8 atoms): 9 to 15 s each on 16 vCPUs (AMD EPYC, Intel Xeon).", "r²SCAN+rVV10 relaxation of a slab in our DFT code, 4 runs (120 to 344 atoms): 219 to 5,043 s each on 16 vCPUs (Intel Xeon).", "r²SCAN+rVV10 single point of a slab in our DFT code, 3 runs (120 to 344 atoms): 155 to 774 s each on 16 vCPUs (Intel Xeon)."]}